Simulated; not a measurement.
{"formula": "PtSc6I10", "space_group": "P-1", "property": "orbital make-up of the electronic states", "method": {"name": "r²SCAN+rVV10, with Löwdin's projections of the states", "program": "our DFT code", "known_error": "In our tests on 61 crystals, our DFT code and VASP agreed within 0.05 eV on a centre and 1 point on a share nine times in ten, but another choice of orbitals often changes a share by 10 to 60% of itself, and typically moves a centre by 0.1 eV, or by 0.3 for an early metal's d and 0.7 for a metal's p."}, "notes": ["Our DFT code projects the states on free atoms' orbitals, made orthogonal by Löwdin's method, and our own script averages over energy, so counts and shares are approximate.", "A shell's centre is the mean energy of the middle 80% of its filled states, over all its element's atoms, and its marks are the means around their 10% and 90% points. Its count includes its share of the bonds, so a formally empty shell has one too.", "Energies are from the valence-band top, and states are counted down to −12 eV, or −17 for Sc 3d and I 5p. A shell may have gaps between its marks, so its centre is a mean and needn't be a level. Weight in a distant band can pull a mark far out, and the centre too.", "The shares of the highest filled and the lowest empty state are means over any states that are degenerate with them. Those within 0.3 eV can differ, since a flatter band nearby can outweigh that state.", "The rest of the states lies in shells that aren't named, such as most elements' outer s, or in no orbital, as between the atoms. Most metals' empty p shells aren't projected on, so their neighbours' counts and shares take in part of that weight.", "The d shell of Sc is wide enough to take in part of the neighbours' states, so its weight in the filled states can be too high.", "These states are calculated without spin–orbit coupling, which would split I 5p and Pt 5d."], "caution": "The crystal's structure or ground state is in some doubt; see the notes after the results.", "structure": {"cell": {"a": 7.239, "b": 9.191, "c": 9.218, "alpha": 107.27, "beta": 97, "gamma": 104.65}, "sites": [["Pt", "1a", 0, 0, 0], ["Sc", "2i", 0.0277, 0.7135, 0.9146], ["Sc", "2i", 0.1121, 0.0382, 0.7567], ["Sc", "2i", 0.3519, 0.1255, 0.1649], ["I", "2i", 0.0875, 0.3706, 0.8185], ["I", "2i", 0.2109, 0.736, 0.6479], ["I", "2i", 0.2649, 0.0899, 0.4629], ["I", "2i", 0.3573, 0.4532, 0.2741], ["I", "2i", 0.454, 0.8156, 0.0939]], "relaxed_in": "r²SCAN+rVV10", "starting_structure": "a guess, made by putting other elements into another crystal's structure, and relaxing or resizing it with learned potentials"}, "values": {"filled_shells": {"Pt 5d": {"electrons_per_atom": 8.7, "centre_eV": -3.98, "lower_mark_eV": -4.5, "upper_mark_eV": -3.4}, "Sc 3d": {"electrons_per_atom": 1.8, "centre_eV": -2.47, "lower_mark_eV": -6.4, "upper_mark_eV": -0.1}, "I 5p": {"electrons_per_atom": 5.4, "centre_eV": -3.86, "lower_mark_eV": -5.3, "upper_mark_eV": -2.6}}, "shares_within_0.3_eV_of_the_valence_band_top_percent": {"Sc 3d": 72, "I 5p": 8, "the rest": 21}, "shares_within_0.3_eV_of_the_conduction_band_bottom_percent": {"Sc 3d": 82, "I 5p": 7, "Pt 5d": 4, "the rest": 6}, "shares_of_the_highest_filled_state_percent": {"Sc 3d": 72, "I 5p": 8, "the rest": 20}, "shares_of_the_lowest_empty_state_percent": {"Sc 3d": 82, "I 5p": 6, "Pt 5d": 5, "the rest": 7}}, "ground_state": {"method": "r²SCAN+rVV10", "program": "our DFT code", "energy_above_hull_meV_per_atom": 0, "magnetic_order": "none"}, "notes_on_the_results": {"notes": ["The remaining notes are on the crystal's structure and ground state.", "In our tests on compounds of Rh, Ir, Pd, Pt or Au with oxygen or a halogen, so narrow a gap in r²SCAN+rVV10 was typically 45 to 65% narrower than HSE06's, which may itself be too wide."]}, "run_times": {"this_property": ["Our DFT code, r²SCAN+rVV10 single point with density of states (17 atoms, 80 k-points, 392-point k-mesh for the density of states): 2.7 min on 16 vCPUs (Intel Xeon)."]}}